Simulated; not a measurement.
{"material": "P6₃/mmc MgMoN₂(0001) on I4₁/amd TbPO₄(110)", "family": "junctions of semiconductors and insulators", "design": {"substrate": "TbPO4", "film": "MgMoN2", "fit": 1}, "method": "One abrupt interface between two stoichiometric slabs in vacuum, at 0 K, with the film strained to the substrate. Indices are on the axes of each space group's standard setting. Each crystal was relaxed beforehand in r²SCAN+rVV10 in VASP. The learned potential PET-MAD ranked its faces and endings, and with D3 chose the arrangement, and but for magnetic metals and some other magnets set the film's thinning and inner displacements and each slab's far face, which DFT holds as they are. r²SCAN+rVV10 in our DFT code (PAW, 480 eV, dipole correction) relaxed up to 6 Å on each side of the interface, and the same atoms of each slab alone, for up to three pairs of endings. The values are those of the pair with the highest work of separation less the cost of its two cuts, which is the potential's less what the bare slabs gain in DFT. Band edges are those of the unstrained bulk crystals in HSE06, plus any spin–orbit shift from r²SCAN in VASP, lined up by the atoms' potentials in each slab's middle, and followed to the interface along any field there.", "check_against_measurements": {"summary": "The valence offsets were compared with published measurements on 103 pairs, whatever face was measured, and the conduction offsets on 40, many of them derived from measured gaps. They were 0.91 and 0.93 eV off (root mean square). Half of the valence offsets were within 0.38 eV, but 19 missed by over 1 eV, and the worst by 3.9 eV. Sorted afterwards, those with a face that is said to be made neutral by a partly filled plane, or with a warning of a field, did no better than predicting no change, and those with a gap of over 6 eV were about 1.2 eV off. The work and the dipole are unchecked. About a fifth of the library was added after this comparison: most of its magnets, ordered alloys and semimetals, every crystal of over 24 atoms, and those with Pr, Nd or a noble gas.", "properties": {"valence offset": {"bar": "missed, with a mean error in a change of 0.92 eV, against a bar of 0.35 and 1.76 for predicting no change", "least_change_taken_as_resolved": "0.95 eV"}, "conduction offset": {"bar": "missed, with a mean error in a change of 0.70 eV, against a bar of 0.35 and 1.42 for predicting no change", "least_change_taken_as_resolved": "0.95 eV"}}}, "known_limit": "Where our DFT code holds a lanthanide's 4f shell in the core, it uses pslibrary's PAW files with an added f projector. That projector was set by agreement with VASP, so a repeat in VASP isn't wholly independent.", "warnings": ["The 4f electrons of Tb are held in the core, as for a trivalent atom, by pslibrary's PAW files with an added f projector that was set by agreement with VASP.", "Nothing tests how far the two crystals would react in time, or whether this interface could be grown. Other faces, endings or oxygen contents can give very different values."], "caution": "Some of these results are doubtful; see the notes after them.", "substrate": {"formula": "TbPO4", "space_group": "I4_1/amd", "lattice_lengths_A": [6.882, 6.882, 6.04], "face": "(110)", "cells_in_the_ending": 1, "outer_planes_before_relaxing": "O₂, TbP at 0.9 Å, O₂ at 1.7 Å, O₂ at 2.4 Å", "on_the_relaxed_bare_face": "each element's outermost atom lies at a depth of 0.0 Å for O, 0.8 Å for P and 1.0 Å for Tb", "hse06_gap_eV": 7.91, "r2scan_rvv10_gap_without_spin_orbit_coupling_eV": 6.7, "spin_orbit_coupling_included": true, "bare_ionisation_energy_eV": 8.93, "bare_electron_affinity_eV": 1.02}, "film": {"formula": "MgMoN2", "space_group": "P6_3/mmc", "lattice_lengths_A": [2.906, 2.906, 10.504], "face": "(0001)", "cells_in_the_ending": 2, "outer_planes_before_relaxing": "Mg, N₂ at 1.3 Å, Mo₂ at 2.6 Å", "on_the_relaxed_bare_face": "each element's outermost atom lies at a depth of 0.0 Å for Mg, 1.1 Å for N and 2.4 Å for Mo", "note": "The lattice lengths are the unstrained crystal's, and the bare levels the strained film's.", "hse06_gap_eV": 1.28, "r2scan_rvv10_gap_without_spin_orbit_coupling_eV": 0.87, "spin_orbit_coupling_included": true, "bare_ionisation_energy_eV": 3.26, "bare_electron_affinity_eV": 1.99}, "fit": "4 cells of MgMoN₂(0001) on 1 of TbPO₄(110), with [2-1-10] along [1-1-1], in 29.4 Å² and 128 atoms; the film is strained by +3.9% and −3.3% in the plane and +0.2% along its normal", "values": {"valence_offset_eV": 6.79, "conduction_offset_eV": 0.16, "work_of_separation_J_per_m2": 1.14, "shortest_distance_across_A": 1.99, "interface_dipole_eV": 1.12, "alignment": "staggered (type II), with the lower conduction edge in TbPO₄ and the higher valence edge in MgMoN₂"}, "standard_errors": {}, "definitions": {"valence_offset_eV": "The film's valence edge less the substrate's.", "conduction_offset_eV": "The film's conduction edge less the substrate's.", "work_of_separation_J_per_m2": "The energy to part the interface into two relaxed slabs, with the film still strained.", "shortest_distance_across_A": "The shortest distance between an atom of the substrate and one of the film.", "interface_dipole_eV": "How far joining raises the film's levels against the substrate's, from where a common vacuum level puts them."}, "search": ["the learned potential PET-MAD, with D3's dispersion, relaxed 32 placings, and has a work of separation of 1.71 J/m² for this one", "TbPO₄ ends, before relaxing and in one cell of its face, in O₂, TbP at 0.9 Å, O₂ at 1.7 Å, O₂ at 2.4 Å", "MgMoN₂(0001) is made neutral by a partly filled outer plane, and ends, before relaxing and in 2 cells of its face, in Mg, N₂ at 1.3 Å, Mo₂ at 2.6 Å", "the potential has no spin, and was given Y in place of Tb"], "other_endings": [], "bonding": "shortest distance across 1.99 Å (Mg–O, the film's atom first); contacts within 1.17 times their covalent radii and 0.7 Å of both atoms' shortest: Mg–O 6.8 per nm² at 1.99–2.00 Å", "structure": {"cell_A": [[5.727, 0.0, 0.0], [-2.543, 5.132, 0.0], [0.0, 0.0, 60.48]], "symbols": "O O Tb P O O O O Tb P O O O O Tb P O O O O Tb P O O O O Tb P O O O O Tb P O O O O Tb P O O O O Tb P O O Mg N N Mo Mo N N Mg Mg N N Mo Mo N N Mg Mg N N Mo Mo N N Mg Mg N N Mo Mo N N Mg Mg N N Mo Mo N N Mg Mg N N Mo Mo N N Mg Mg N N Mo Mo N N Mg Mg N N Mo Mo N N Mg Mg N N Mo Mo N N Mg Mg N N Mo Mo N N Mg", "substrate_atoms": 48, "positions_from_the_learned_potential_A": [[4.51, 1.26, 7.02], [-1.32, 3.86, 7.01], [0.32, 5.13, 8.02], [4.46, 2.56, 7.81], [3.18, 2.29, 8.7], [-0.0, 2.85, 8.71], [1.24, 0.35, 9.52], [1.94, 4.79, 9.52], [1.59, 2.57, 10.33], [5.73, 0.0, 10.36], [-0.21, 1.27, 11.21], [3.39, 3.87, 11.21], [0.53, 3.87, 11.92], [2.65, 1.26, 11.92], [-1.27, 2.57, 12.77], [2.86, 0.0, 12.77], [-0.91, 4.77, 13.62], [4.09, 0.36, 13.62], [2.82, 2.93, 14.35], [0.36, 2.2, 14.35], [-0.0, 0.0, 15.21], [1.59, 2.57, 15.21], [1.37, 3.83, 16.06], [1.81, 1.3, 16.06], [4.68, 1.3, 16.79], [-1.49, 3.83, 16.79], [2.86, 0.0, 17.64], [-1.27, 2.57, 17.64], [3.23, 2.2, 18.49], [-0.04, 2.93, 18.49], [1.23, 0.36, 19.22], [1.96, 4.77, 19.22], [1.59, 2.57, 20.07], [0.0, 0.0, 20.07], [-0.21, 1.25, 20.96], [3.39, 3.88, 20.97], [0.56, 3.87, 21.73], [2.62, 1.26, 21.74], [-1.27, 2.57, 22.44], [2.87, 0.0, 22.57], [-0.89, 4.74, 23.45], [4.09, 0.39, 23.44], [2.85, 2.94, 24.11], [0.36, 2.17, 24.08], [0.0, 0.0, 24.9], [1.59, 2.57, 24.91], [1.37, 3.84, 25.75], [1.77, 1.33, 25.81], [-1.76, 3.56, 53.47], [0.94, 0.12, 52.3], [2.57, 2.71, 52.23], [3.92, 1.83, 50.98], [1.08, 1.86, 51.06], [0.97, 0.14, 49.75], [2.54, 2.69, 49.71], [-1.69, 3.56, 48.41], [2.43, 0.99, 48.41], [3.91, 1.85, 47.07], [1.05, 1.85, 47.07], [0.95, 0.14, 45.78], [2.54, 2.7, 45.78], [3.92, 1.85, 44.48], [1.05, 1.85, 44.48], [-1.7, 3.56, 43.15], [2.44, 0.99, 43.15], [0.96, 0.13, 41.81], [2.55, 2.7, 41.81], [3.93, 1.85, 40.51], [1.06, 1.85, 40.51], [0.96, 0.13, 39.22], [2.55, 2.7, 39.22], [-1.7, 3.56, 37.88], [2.44, 0.99, 37.88], [3.91, 1.85, 36.55], [1.05, 1.85, 36.55], [0.95, 0.14, 35.25], [2.54, 2.7, 35.25], [3.92, 1.85, 33.96], [1.05, 1.85, 33.96], [-1.7, 3.56, 32.62], [2.45, 0.99, 32.62], [0.95, 0.12, 31.32], [2.57, 2.7, 31.29], [3.95, 1.85, 29.98], [1.06, 1.82, 30.05], [0.98, 0.12, 28.76], [2.54, 2.69, 28.73], [2.42, 1.03, 27.63], [-0.49, 1.0, 53.47], [-0.33, 2.69, 52.3], [3.84, 0.14, 52.23], [2.65, 4.4, 50.98], [-0.19, 4.42, 51.06], [-0.3, 2.71, 49.75], [3.81, 0.12, 49.71], [-0.42, 1.0, 48.41], [1.16, 3.56, 48.41], [2.64, 4.42, 47.07], [-0.22, 4.42, 47.07], [-0.32, 2.7, 45.78], [3.81, 0.14, 45.78], [2.64, 4.42, 44.48], [-0.22, 4.42, 44.48], [-0.42, 0.99, 43.15], [1.17, 3.56, 43.15], [-0.31, 2.7, 41.81], [3.82, 0.13, 41.81], [2.66, 4.41, 40.51], [-0.21, 4.41, 40.51], [-0.31, 2.7, 39.22], [3.82, 0.13, 39.22], [-0.43, 0.99, 37.88], [1.16, 3.56, 37.88], [2.64, 4.42, 36.55], [-0.22, 4.42, 36.55], [-0.32, 2.7, 35.25], [3.81, 0.14, 35.25], [2.64, 4.42, 33.96], [-0.22, 4.42, 33.96], [-0.43, 0.99, 32.62], [1.17, 3.56, 32.62], [-0.32, 2.69, 31.33], [3.84, 0.14, 31.28], [2.68, 4.42, 29.98], [-0.22, 4.39, 30.05], [-0.3, 2.69, 28.79], [3.83, 0.13, 28.71], [1.1, 3.57, 27.67]], "relaxed_positions_A": [[4.51, 1.26, 7.02], [-1.32, 3.86, 7.01], [0.32, 5.13, 8.02], [4.46, 2.56, 7.81], [3.18, 2.29, 8.7], [-0.0, 2.85, 8.71], [1.24, 0.35, 9.52], [1.94, 4.79, 9.52], [1.59, 2.57, 10.33], [5.73, 0.0, 10.36], [-0.21, 1.27, 11.21], [3.39, 3.87, 11.21], [0.53, 3.87, 11.92], [2.65, 1.26, 11.92], [-1.27, 2.57, 12.77], [2.86, 0.0, 12.77], [-0.91, 4.77, 13.62], [4.09, 0.36, 13.62], [2.82, 2.93, 14.35], [0.36, 2.2, 14.35], [0.0, 0.0, 15.21], [1.59, 2.57, 15.21], [1.37, 3.83, 16.06], [1.81, 1.3, 16.06], [4.68, 1.3, 16.79], [-1.49, 3.83, 16.79], [2.86, 0.0, 17.64], [-1.27, 2.57, 17.64], [3.23, 2.2, 18.49], [-0.04, 2.93, 18.49], [1.23, 0.36, 19.22], [1.96, 4.77, 19.22], [1.59, 2.57, 20.07], [0.0, 0.0, 20.07], [-0.22, 1.27, 20.92], [3.41, 3.87, 20.92], [0.55, 3.87, 21.67], [2.65, 1.26, 21.68], [-1.26, 2.56, 22.5], [2.87, -0.0, 22.53], [-0.9, 4.76, 23.39], [4.11, 0.36, 23.38], [2.85, 2.95, 24.08], [0.38, 2.16, 24.06], [0.02, -0.0, 24.99], [1.61, 2.56, 24.9], [1.38, 3.83, 25.75], [1.81, 1.31, 25.78], [-1.79, 3.58, 53.5], [0.91, 0.14, 52.32], [2.54, 2.72, 52.25], [3.89, 1.85, 51.01], [1.05, 1.87, 51.09], [0.95, 0.16, 49.78], [2.52, 2.7, 49.73], [-1.72, 3.57, 48.44], [2.41, 1.0, 48.43], [3.89, 1.86, 47.09], [1.02, 1.86, 47.09], [0.92, 0.15, 45.8], [2.51, 2.72, 45.8], [3.89, 1.86, 44.51], [1.03, 1.86, 44.51], [-1.72, 3.57, 43.17], [2.41, 1.01, 43.17], [0.94, 0.15, 41.83], [2.53, 2.71, 41.83], [3.9, 1.86, 40.54], [1.04, 1.86, 40.54], [0.93, 0.15, 39.25], [2.52, 2.71, 39.25], [-1.72, 3.57, 37.91], [2.41, 1.0, 37.91], [3.89, 1.86, 36.57], [1.02, 1.86, 36.57], [0.92, 0.15, 35.28], [2.51, 2.72, 35.28], [3.89, 1.86, 33.99], [1.03, 1.86, 33.99], [-1.73, 3.57, 32.64], [2.42, 1.01, 32.63], [0.92, 0.14, 31.33], [2.54, 2.72, 31.3], [3.92, 1.87, 29.99], [1.03, 1.85, 30.06], [0.94, 0.15, 28.78], [2.51, 2.71, 28.74], [2.39, 1.04, 27.67], [-0.52, 1.01, 53.5], [-0.36, 2.7, 52.32], [3.81, 0.16, 52.25], [2.62, 4.41, 51.01], [-0.22, 4.44, 51.09], [-0.32, 2.72, 49.78], [3.79, 0.13, 49.73], [-0.45, 1.01, 48.44], [1.13, 3.57, 48.43], [2.62, 4.43, 47.09], [-0.25, 4.43, 47.09], [-0.35, 2.72, 45.8], [3.79, 0.15, 45.8], [2.62, 4.43, 44.51], [-0.24, 4.43, 44.51], [-0.45, 1.01, 43.17], [1.14, 3.57, 43.17], [-0.34, 2.71, 41.83], [3.8, 0.15, 41.83], [2.63, 4.43, 40.54], [-0.23, 4.43, 40.54], [-0.34, 2.71, 39.25], [3.8, 0.15, 39.25], [-0.45, 1.0, 37.91], [1.14, 3.57, 37.91], [2.62, 4.43, 36.57], [-0.25, 4.43, 36.57], [-0.35, 2.72, 35.28], [3.79, 0.15, 35.28], [2.62, 4.43, 33.99], [-0.24, 4.43, 33.99], [-0.46, 1.0, 32.64], [1.15, 3.57, 32.63], [-0.35, 2.7, 31.33], [3.81, 0.15, 31.3], [2.65, 4.43, 29.99], [-0.24, 4.41, 30.06], [-0.34, 2.71, 28.81], [3.79, 0.14, 28.74], [1.06, 3.58, 27.7]], "largest_force_eV_per_A": 0.046}, "notes_on_the_results": {"warnings": ["Alone, the slab of MgMoN₂ has states deep in its gap, as a face that isn't fully reconstructed does. Its bare levels, the dipole and the work may therefore be far from a real surface's, and so may the line-up where the crystals hardly bond.", "The joined cell has next to no gap in r²SCAN, so the offsets depend on how the states there are filled."]}, "run_times": ["structure search with the learned potential PET-MAD and D3 (128 atoms): 401 s on 16 vCPUs (AMD EPYC).", "r²SCAN+rVV10 potentials and edges of a bulk crystal in our DFT code, 2 runs (8 to 12 atoms): 4 to 5 s each on 16 vCPUs (AMD EPYC).", "HSE06 band edges of a bulk crystal in our DFT code (12 atoms): 36 s on 16 vCPUs (AMD EPYC).", "HSE06 band edges of a bulk crystal in our DFT code (8 atoms): 5 s on 16 vCPUs (AMD EPYC).", "r²SCAN+rVV10 relaxation of a slab in our DFT code, 3 runs (48 to 128 atoms): 92 to 406 s each on 16 vCPUs (Intel Xeon).", "r²SCAN+rVV10 single point of a slab in our DFT code, 3 runs (48 to 128 atoms): 27 to 286 s each on 16 vCPUs (Intel Xeon)."]}